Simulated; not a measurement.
{"subject": "The ideal tensile strength of the Σ5 (310)[001] symmetric tilt boundary of Cu (fcc), with Bi in place of Cu", "series": ["Tensile strength of the Σ5 (310)[001] symmetric tilt boundary of Cu (fcc) with guests, at 4.9 atoms per nm²", "Tensile strength of grain boundaries of Cu (fcc) with Bi"], "method": "Plane-wave PAW DFT in VASP 6.6.1 (our patched build, which its runs name), at 0 K, without vibrations or spin–orbit coupling. A periodic bicrystal is stretched along its boundaries' normal, with its width held at the bulk's and no shear strain, and its atoms are relaxed at each step. The strength is the highest normal stress on that path. r²SCAN, PBEsol and RPBE each have a path of their own, on their own lattice and with their own random shaking. The cell is too small for a crack or a dislocation to start locally, so this is an ideal strength, far above a real one. The cell has 40 sites, is 3.6 Å across at its narrowest, and has two equivalent boundaries about 12 Å apart. Their starting form was proposed by a search on potentials, relaxed by DFT in our DFT code, and scaled to VASP's lattice. Strains count from that clean cell's height. Each boundary has one Bi atom for every 0.20 nm², started at the site that was lowest for it in a wider cell, though another may be lower at this coverage. Whether so much would gather there isn't tested. A large guest's path starts compressed, and that of a small one on a site may start stretched. The clean boundary is pulled in the same cell, which may be wider than its smallest repeat, and so weaker. The steps are of 3% strain, until the stress has fallen by a fifth, or for three steps after its highest. A bicrystal goes on past such a fall while it has slid more than it has opened, and for up to six steps after its highest while its stress is rising again. Two more, of 1.5% and 0.75%, then start from the highest point so far, and from any earlier peak that it fell a fifth from. Each step's start is shaken by 0.02 Å, and relaxed without symmetry, by an optimiser of ours, to 0.008 eV/Å, or until its stress is 30% under the highest. So a stress that is marked as not fully relaxed shows only where we stopped, and might have fallen to nothing. No test for saddles follows, and the highest point usually lies slightly past an instability. The datasets are Bi_d and Cu, the cutoff is 450 eV, and the Gaussian smearing is 0.15 eV. The bicrystal's mesh is 8×5×1. Stresses are corrected for the basis's own (Pulay) stress, which was found from the bulk's energies, and is +0.9 GPa in r²SCAN. The k-points that are listed for the lattice's runs are counted before the crystal's symmetry reduced them. The paths have no spin.", "known_errors": "In our tests, other shaking and a finer k-mesh changed 15 strengths of six boundaries by a median 2%, but one by over 10% (Cu with Bi), and moved Cu's stresses before the peak by up to 9% of its strength, and Al's by about 5%. Merely rerunning an Ir boundary that rearranges changed its strength by up to 12%. Doubling the cell's narrow side lowered the strength of Mo's Σ5 (310) by 11%, and made the Σ3 (111) of Mo and W give way sooner too, but didn't change that of NiAl's Σ5 (310). A second code, our DFT code, with the unstretched cell's height and shear relaxed, gave seven r²SCAN strengths from 5% lower to 0.5% higher. ", "lab_check": "This sort passed its lab check, of the sign of a guest's effect in metals, but with no margin. By the median of two or three boundaries, r²SCAN had the right sign for 36 of 37 pairs of guest and metal that mechanical tests find embrittled, and for 4 of 6 that they find strengthened. Three of those six changes are within 2% of zero, and it wrongly has Th weaken Ir by about 30%. Two more pairs had too few values. Most of the measurements are loose, and the strengths' sizes are unchecked.", "the_clean_boundary": {"strain_percent_and_stress_GPa": {"r²SCAN": [[0.0, 1.0], [3.0, 5.9], [6.0, 10.0], [9.0, 12.5], [12.0, 15.1], [15.0, 17.3], [15.75, 17.5], [16.5, 10.7, "not fully relaxed"], [18.0, 11.9, "not fully relaxed"], [21.0, 11.5, "not fully relaxed"], [24.0, 10.8, "not fully relaxed"]], "PBEsol": [[0.0, 0.9], [3.0, 6.2], [6.0, 10.4], [9.0, 13.7], [12.0, 16.0], [15.0, 18.0], [16.5, 18.6], [17.25, 11.4, "not fully relaxed"], [18.0, 12.5, "not fully relaxed"]], "RPBE": [[0.0, 0.6], [3.0, 4.5], [6.0, 7.5], [9.0, 9.6], [12.0, 11.4], [15.0, 12.7], [15.75, 12.6], [16.5, 8.4, "not fully relaxed"], [18.0, 8.3, "not fully relaxed"]]}, "strength_GPa": {"r²SCAN": 17.5, "PBEsol": 18.6, "RPBE": 12.7}, "r²SCAN_at_the_highest_stress": {"mean_sideways_stress_GPa": 12.2, "shear_stress_on_the_plane_GPa": 0.0}, "r²SCAN_structures": {"most_stretched_bond": {"atoms": "Cu–Cu", "length_A": {"at_0_percent": 2.89, "at_the_highest_stress": 4.15}, "its_nearer_atom_from_a_boundary_A": 0.0}, "roomiest_hole": {"at_0_percent": {"radius_to_the_nearest_nucleus_A": 2.0, "that_atom's_first_distance_from_a_boundary_A": 2}, "at_the_highest_stress": {"radius_to_the_nearest_nucleus_A": 2.2, "that_atom's_first_distance_from_a_boundary_A": 1}, "at_24_percent_not_fully_relaxed": {"radius_to_the_nearest_nucleus_A": 3.0, "that_atom's_first_distance_from_a_boundary_A": 2}}, "largest_sideways_slip_between_neighbours_A": {"at_the_highest_stress": 0.2, "at_24_percent_not_fully_relaxed": 2.2}}}, "the_boundary_with_Bi": {"strain_percent_and_stress_GPa": {"r²SCAN": [[0.0, -8.5], [3.0, -2.6], [6.0, 2.2], [9.0, 6.0], [12.0, 8.8], [15.0, 10.9], [15.75, 10.1], [16.5, 10.3], [18.0, 10.4], [21.0, 7.6, "not fully relaxed"]], "PBEsol": [[0.0, -8.3], [3.0, -2.3], [6.0, 2.7], [9.0, 6.6], [12.0, 9.6], [15.0, 11.9], [18.0, 13.4], [18.75, 12.2], [19.5, 12.2], [21.0, 9.5, "not fully relaxed"]], "RPBE": [[0.0, -6.4], [3.0, -1.9], [6.0, 1.8], [9.0, 4.7], [12.0, 6.9], [15.0, 8.6], [18.0, 9.6], [19.5, 10.0], [20.25, 10.1], [21.0, 6.4, "not fully relaxed"], [24.0, 6.2, "not fully relaxed"], [27.0, 6.3, "not fully relaxed"]]}, "strength_GPa": {"r²SCAN": 10.9, "PBEsol": 13.4, "RPBE": 10.1}, "r²SCAN_at_the_highest_stress": {"mean_sideways_stress_GPa": 6.7, "shear_stress_on_the_plane_GPa": 0.0}, "r²SCAN_structures": {"most_stretched_bond": {"atoms": "Cu–Cu", "length_A": {"at_0_percent": 2.56, "at_the_highest_stress": 3.36}, "its_nearer_atom_from_a_boundary_A": 1.3}, "roomiest_hole": {"at_0_percent": {"radius_to_the_nearest_nucleus_A": 2.0, "that_atom's_first_distance_from_a_boundary_A": 1}, "at_the_highest_stress": {"radius_to_the_nearest_nucleus_A": 2.1, "that_atom's_first_distance_from_a_boundary_A": 0}, "at_21_percent_not_fully_relaxed": {"radius_to_the_nearest_nucleus_A": 2.5, "that_atom's_first_distance_from_a_boundary_A": 0}}, "largest_sideways_slip_between_neighbours_A": {"at_the_highest_stress": 0.2, "at_21_percent_not_fully_relaxed": 0.5}}}, "result": {"strength_GPa": {"r²SCAN": 10.9, "PBEsol": 13.4, "RPBE": 10.1}, "change_from_the_clean_boundary_percent": {"r²SCAN": -37.5, "PBEsol": -27.8, "RPBE": -20.6}, "agreement": "The methods span 24% of the highest strength. In r²SCAN, PBEsol and RPBE it's weaker than the clean boundary."}, "structure": {"about": "The bicrystal at its highest stress, relaxed in r²SCAN, in Cartesian Å. Its boundaries began near 0.5 and 0.0 of its height.", "cell": [[3.583, 0.0, 0.0], [0.0, 5.665, 0.0], [0.0, 0.0, 26.811]], "atoms": ["Cu 0.91 1.14 -0.04", "Cu 0.89 2.98 1.68", "Cu 2.68 1.27 2.13", "Cu 0.89 5.29 2.81", "Cu 2.68 3.58 3.42", "Cu 0.89 1.88 3.98", "Cu 2.68 0.21 4.59", "Cu 0.89 4.19 5.19", "Cu 2.68 2.50 5.81", "Cu 0.89 0.82 6.41", "Cu 2.68 4.80 7.00", "Cu 0.89 3.12 7.60", "Cu 2.68 1.43 8.23", "Cu 0.89 5.40 8.82", "Cu 2.68 3.73 9.43", "Cu 0.89 2.03 9.99", "Cu 2.68 0.32 10.61", "Cu 0.89 4.34 11.27", "Cu 2.68 2.63 11.73", "Cu 2.70 4.53 13.36", "Cu 2.71 2.70 15.08", "Cu 0.92 4.40 15.53", "Cu 2.71 0.38 16.21", "Cu 0.92 2.09 16.82", "Cu 2.71 3.79 17.38", "Cu 0.92 5.46 17.99", "Cu 2.71 1.49 18.59", "Cu 0.92 3.18 19.21", "Cu 2.71 4.86 19.81", "Cu 0.92 0.87 20.40", "Cu 2.71 2.55 21.00", "Cu 0.92 4.24 21.63", "Cu 2.71 0.27 22.22", "Cu 0.92 1.94 22.83", "Cu 2.71 3.64 23.39", "Cu 0.92 5.35 24.01", "Cu 2.71 1.33 24.67", "Cu 0.91 3.04 25.13", "Bi 0.91 1.13 13.44", "Bi 2.69 4.54 0.03"]}, "run_times": ["r²SCAN stresses of the perfect crystal, for its lattice, in VASP (1 atoms): 138 s on 16 vCPUs (AMD EPYC).", "PBEsol stresses of the perfect crystal, for its lattice, in VASP (1 atoms): 50 s on 16 vCPUs (AMD EPYC).", "RPBE stresses of the perfect crystal, for its lattice, in VASP (1 atoms): 86 s on 16 vCPUs (AMD EPYC).", "r²SCAN relaxation in VASP, 21 runs (40 atoms): 963 to 6,742 s each on 32 vCPUs (AMD EPYC, Intel Xeon).", "PBEsol relaxation in VASP, 19 runs (40 atoms): 345 to 6,182 s each on 32 vCPUs (AMD EPYC, Intel Xeon).", "RPBE relaxation in VASP, 21 runs (40 atoms): 473 to 2,910 s each on 32 vCPUs (AMD EPYC, Intel Xeon)."]}